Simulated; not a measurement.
{"material": "Cmcm ZrSi₂(021) on R-3m RbTbSe₂(10-14)", "family": "metals on semiconductors and insulators", "design": {"substrate": "RbTbSe2", "film": "ZrSi2", "fit": 1}, "method": "One abrupt interface between two stoichiometric slabs in vacuum, at 0 K, with the film strained to the substrate. Indices are on the axes of each space group's standard setting. Each crystal was relaxed beforehand in r²SCAN+rVV10 in VASP. The learned potential PET-MAD ranked its faces and endings, and with D3 chose the arrangement, and but for magnetic metals and some other magnets set the film's thinning and inner displacements and each slab's far face, which DFT holds as they are. r²SCAN+rVV10 in our DFT code (PAW, 480 eV, dipole correction) relaxed up to 6 Å on each side of the interface, and the same atoms of each slab alone, for up to three pairs of endings. The values are those of the pair with the highest work of separation less the cost of its two cuts, which is the potential's less what the bare slabs gain in DFT. Band edges are those of the unstrained bulk crystals in HSE06, plus any spin–orbit shift from r²SCAN in VASP, lined up by the atoms' potentials in each slab's middle, and followed to the interface along any field there.", "check_against_measurements": {"summary": "The barriers were compared with published measurements on 249 pairs, whatever face was measured and with a pair's two barriers related by its measured gap, and were 0.45 eV off for electrons and 0.53 for holes (root mean square), with the largest misses on wide gaps. Their differences between two substrates under one metal beat predicting none, though for electrons only narrowly without the gaps of over 5 eV, but those between two metals on one substrate didn't: they were 0.44 eV off against 0.38, though 70% of those measured at 0.2 eV or more had the right sign. The works were compared with those of 62 pairs, mostly from liquid drops on ceramics or glass and then raised by 28% (the median by which the solid metals' calculated surface energies exceed their liquids' measured surface tensions), and were 0.76 J/m² too high on average, most of all on nitrides, SiC and diamond, and their differences were worse than predicting none (1.04 against 0.54 J/m²). The dipole is unchecked. Where two metals' barriers were calculated to differ by 0.65 eV or more, the measured difference was typically a third of that, so a ranking of metals is the calculation's, and may not hold in real contacts. The 25 electron barriers that were calculated at 0.6 eV or less, with 1.5 eV or more for holes, were 0.5 eV too low on average. About a fifth of the library was added after this comparison: most of its magnets, ordered alloys and semimetals, every crystal of over 24 atoms, and those with Pr, Nd or a noble gas. Eleven electron barriers with those metals, seven of them Cr's, were then 0.77 eV off, or 0.43 without Cr on BN, which was 2.2 eV too low. Three more were stopped unfinished.", "properties": {"electron barrier": {"bar": "missed, with an error in a change of substrate of 0.63 eV, against a bar of 0.40 and 1.31 for predicting no change", "least_change_taken_as_resolved": "0.65 eV"}, "hole barrier": {"bar": "missed, with an error in a change of substrate of 0.80 eV, against a bar of 0.40 and 1.71 for predicting no change", "least_change_taken_as_resolved": "0.8 eV"}}, "failed": {"a barrier's change between two metals on one substrate": "an error of 0.44 eV, against a bar of 0.40 and 0.38 for predicting no change", "work of separation": "an error in a change of 1.04 J/m², against a bar of 0.45 and 0.54 for predicting no change"}}, "known_limit": "Against measurements of liquid metals on crystals with a gap, this method's works of separation did worse than predicting no change. They are those of ideal, clean faces, and can be many times the measured ones, above all on diamond, SiC and nitrides. Where our DFT code holds a lanthanide's 4f shell in the core, it uses pslibrary's PAW files with an added f projector. That projector was set by agreement with VASP, so a repeat in VASP isn't wholly independent.", "warnings": ["The 4f electrons of Tb are held in the core, as for a trivalent atom, by pslibrary's PAW files with an added f projector that was set by agreement with VASP.", "Nothing tests how far the two crystals would react in time, or whether this interface could be grown. Other faces, endings or oxygen contents can give very different values."], "substrate": {"formula": "RbTbSe2", "space_group": "R-3m", "lattice_lengths_A": [4.215, 4.215, 23.7], "face": "(10-14)", "cells_in_the_ending": 1, "outer_planes_before_relaxing": "RbTbSe, Se at 0.4 Å", "on_the_relaxed_bare_face": "each element's outermost atom lies at a depth of 0.0 Å for Rb, 0.0 Å for Se and 0.5 Å for Tb", "hse06_gap_eV": 2.54, "r2scan_rvv10_gap_without_spin_orbit_coupling_eV": 2.22, "spin_orbit_coupling_included": true, "bare_ionisation_energy_eV": 4.82, "bare_electron_affinity_eV": 2.28}, "film": {"formula": "ZrSi2", "space_group": "Cmcm", "lattice_lengths_A": [3.682, 14.811, 3.664], "face": "(021)", "cells_in_the_ending": 1, "outer_planes_before_relaxing": "Si, Si at 0.3 Å, Zr₂ at 1.2 Å, Si at 2.0 Å", "on_the_relaxed_bare_face": "each element's outermost atom lies at a depth of 0.0 Å for Si and 1.1 Å for Zr", "note": "The lattice lengths are the unstrained crystal's, and the bare levels the strained film's.", "bare_work_function_eV": 4.9}, "fit": "5 cells of ZrSi₂(021) on 4 of RbTbSe₂(10-14), with [5-12] along [4-40-1], in 156.4 Å² and 216 atoms; the film is strained by +2.0% and +0.8% in the plane and −0.4% along its normal", "values": {"electron_barrier_eV": 1.4, "hole_barrier_eV": 1.14, "work_of_separation_J_per_m2": 0.51, "shortest_distance_across_A": 2.95, "interface_dipole_eV": 1.22}, "standard_errors": {}, "definitions": {"electron_barrier_eV": "The substrate's conduction edge less the Fermi level.", "hole_barrier_eV": "The Fermi level less the substrate's valence edge.", "work_of_separation_J_per_m2": "The energy to part the interface into two relaxed slabs, with the film still strained.", "shortest_distance_across_A": "The shortest distance between an atom of the substrate and one of the film.", "interface_dipole_eV": "How far joining raises the film's levels against the substrate's, from where a common vacuum level puts them."}, "search": ["the learned potential PET-MAD, with D3's dispersion, relaxed 32 placings, and has a work of separation of 0.59 J/m² for this one", "RbTbSe₂ ends, before relaxing and in one cell of its face, in RbTbSe, Se at 0.4 Å", "ZrSi₂ ends, before relaxing and in one cell of its face, in Si, Si at 0.3 Å, Zr₂ at 1.2 Å, Si at 2.0 Å", "the potential has no spin, and was given Y in place of Tb"], "other_endings": [], "bonding": "shortest distance across 2.95 Å (Si–Tb, the film's atom first); contacts within 1.17 times their covalent radii and 0.7 Å of both atoms' shortest: Si–Tb 2.6 per nm² at 2.95–3.11 Å, Si–Rb 3.8 per nm² at 3.09–3.59 Å, Zr–Se 1.3 per nm² at 3.12–3.13 Å", "structure": {"cell_A": [[8.43, 9.279, 0.0], [-8.43, 9.279, 0.0], [0.0, 0.0, 44.8]], "symbols": "Se Rb Tb Se Se Rb Tb Se Se Rb Tb Se Se Rb Tb Se Se Rb Tb Se Se Rb Tb Se Se Rb Tb Se Se Rb Tb Se Se Rb Tb Se Se Rb Tb Se Se Rb Tb Se Se Rb Tb Se Se Rb Tb Se Se Rb Tb Se Se Rb Tb Se Se Rb Tb Se Se Rb Tb Se Se Rb Tb Se Se Rb Tb Se Se Rb Tb Se Se Rb Tb Se Se Rb Tb Se Se Rb Tb Se Se Rb Tb Se Si Si Zr Zr Si Si Si Si Zr Zr Si Si Si Si Zr Zr Si Si Si Si Zr Zr Si Si Si Si Zr Zr Si Si Si Si Zr Zr Si Si Si Si Zr Zr Si Si Si Si Zr Zr Si Si Si Si Zr Zr Si Si Si Si Zr Zr Si Si Si Si Zr Zr Si Si Si Si Zr Zr Si Si Si Si Zr Zr Si Si Si Si Zr Zr Si Si Si Si Zr Zr Si Si Si Si Zr Zr Si Si Si Si Zr Zr Si Si Si Si Zr Zr Si Si Si Si Zr Zr Si Si Si Si Zr Zr Si Si", "substrate_atoms": 96, "positions_from_the_learned_potential_A": [[-4.21, 11.7, 7.15], [6.33, 8.93, 7.14], [-2.11, 13.5, 7.63], [-0.0, 15.5, 7.6], [-2.11, 13.58, 10.39], [0.0, 10.86, 10.46], [-0.0, 15.58, 10.48], [6.32, 8.23, 10.69], [4.22, 6.2, 13.38], [-2.11, 12.81, 13.6], [6.32, 8.17, 13.6], [-0.0, 10.14, 13.81], [6.32, 8.12, 16.49], [0.0, 14.73, 16.71], [0.0, 10.09, 16.71], [-2.11, 12.06, 16.92], [-4.25, 10.02, 19.57], [6.32, 7.32, 19.92], [-2.13, 11.97, 19.82], [0.0, 13.93, 20.0], [-2.13, 11.77, 22.62], [-4.31, 9.2, 22.84], [-4.23, 13.73, 23.02], [-2.09, 15.54, 23.39], [0.0, 2.42, 7.15], [2.11, 8.93, 7.14], [2.11, 4.23, 7.63], [4.21, 6.23, 7.6], [2.11, 4.3, 10.39], [-4.21, 10.86, 10.46], [4.21, 6.3, 10.48], [2.11, 8.23, 10.69], [0.0, 6.2, 13.38], [2.11, 3.53, 13.6], [2.11, 8.17, 13.6], [-4.22, 10.14, 13.81], [2.11, 8.12, 16.49], [4.22, 5.45, 16.71], [-4.22, 10.09, 16.71], [2.11, 2.78, 16.92], [-0.01, 0.75, 19.58], [2.16, 7.36, 19.91], [2.1, 2.74, 19.82], [4.21, 4.67, 20.08], [2.02, 2.65, 22.66], [-0.04, 18.48, 22.81], [-0.01, 4.66, 22.84], [2.19, 6.55, 23.39], [0.0, 11.7, 7.15], [-6.32, 8.93, 7.14], [2.11, 13.5, 7.63], [-4.22, 6.23, 7.6], [2.11, 13.58, 10.39], [4.22, 10.86, 10.46], [-4.22, 6.3, 10.48], [-6.32, 8.23, 10.69], [0.0, 15.48, 13.38], [2.11, 12.81, 13.6], [-6.32, 8.17, 13.6], [4.22, 10.14, 13.81], [-6.32, 8.12, 16.49], [-4.22, 5.45, 16.71], [4.22, 10.09, 16.71], [2.11, 12.06, 16.92], [0.01, 10.03, 19.51], [-6.34, 7.32, 19.91], [2.15, 11.98, 19.83], [-4.22, 4.69, 20.06], [2.17, 11.81, 22.66], [0.05, 9.16, 22.59], [0.01, 13.7, 22.83], [2.02, 15.61, 23.39], [4.22, 11.7, 7.15], [-2.1, 8.93, 7.14], [-2.11, 4.23, 7.63], [-0.0, 6.23, 7.6], [-2.11, 4.3, 10.39], [0.0, 1.59, 10.46], [-0.0, 6.3, 10.48], [-2.11, 8.23, 10.69], [-4.22, 6.2, 13.38], [-2.11, 3.53, 13.6], [-2.11, 8.17, 13.6], [-0.0, 0.87, 13.81], [-2.11, 8.12, 16.49], [0.0, 5.45, 16.71], [-0.0, 0.81, 16.71], [-2.11, 2.78, 16.92], [4.25, 10.02, 19.6], [-2.13, 7.36, 19.85], [-2.12, 2.74, 19.83], [0.01, 4.73, 19.99], [-2.07, 2.69, 22.67], [4.3, 9.23, 23.1], [4.24, 13.87, 23.01], [-2.15, 6.62, 23.19], [3.26, 10.99, 37.66], [-1.23, 1.7, 37.19], [1.45, 12.84, 36.58], [5.1, 12.84, 36.43], [-0.54, 3.56, 35.74], [3.07, 10.99, 35.35], [5.29, 10.99, 34.42], [0.36, 12.84, 33.99], [3.11, 12.84, 33.34], [-1.61, 3.56, 33.08], [1.15, 10.98, 32.42], [4.67, 10.99, 32.07], [-1.54, 1.71, 31.12], [1.98, 12.85, 30.77], [4.74, 12.85, 30.1], [0.03, 11.0, 29.83], [2.77, 10.99, 29.19], [6.28, 11.0, 28.81], [0.15, 12.89, 27.84], [3.63, 12.86, 27.48], [-1.97, 3.53, 26.81], [1.69, 10.99, 26.58], [4.39, 11.01, 26.04], [-0.16, 1.71, 25.61], [3.26, 14.7, 37.66], [-1.23, 5.42, 37.19], [1.45, 16.55, 36.58], [-3.33, 7.27, 36.43], [-0.54, 7.27, 35.74], [3.07, 14.7, 35.35], [-3.14, 5.42, 34.42], [0.36, 16.56, 33.99], [-5.32, 7.28, 33.34], [-1.61, 7.28, 33.08], [1.15, 14.7, 32.42], [-3.76, 5.42, 32.07], [-1.54, 5.42, 31.12], [-6.45, 7.28, 30.77], [-3.68, 7.27, 30.07], [0.02, 14.7, 29.84], [2.77, 14.71, 29.14], [-2.11, 5.43, 28.76], [0.13, 16.55, 27.9], [-4.74, 7.22, 27.39], [-1.96, 7.26, 26.68], [1.69, 14.76, 26.39], [-3.98, 5.29, 25.97], [-0.22, 5.37, 25.63], [-5.17, 9.13, 37.66], [-1.23, 9.13, 37.19], [1.45, 1.71, 36.58], [-3.33, 10.98, 36.43], [-0.54, 10.98, 35.74], [-5.36, 9.13, 35.35], [-3.14, 9.13, 34.42], [0.36, 1.71, 33.99], [-5.32, 10.99, 33.34], [-1.61, 10.99, 33.08], [-7.28, 9.13, 32.42], [-3.76, 9.13, 32.07], [-1.54, 9.13, 31.12], [-6.45, 10.99, 30.77], [-3.67, 10.99, 30.09], [0.02, 18.41, 29.87], [-5.65, 9.13, 29.21], [-2.11, 9.12, 28.76], [0.09, 1.71, 27.91], [-4.74, 11.04, 27.45], [-1.95, 10.96, 26.77], [-6.74, 9.14, 26.67], [-4.06, 9.16, 26.08], [-0.15, 9.13, 25.65], [-5.17, 12.84, 37.66], [-1.23, 12.84, 37.19], [1.45, 5.42, 36.58], [-3.33, 14.7, 36.43], [-0.54, 14.69, 35.74], [3.07, 3.56, 35.35], [-3.14, 12.84, 34.42], [0.36, 5.42, 33.99], [3.11, 5.42, 33.34], [-1.61, 14.7, 33.08], [1.15, 3.56, 32.42], [-3.76, 12.84, 32.07], [-1.54, 12.85, 31.12], [1.98, 5.42, 30.77], [4.75, 5.42, 30.08], [0.02, 3.57, 29.86], [2.77, 3.57, 29.19], [-2.11, 12.86, 28.74], [0.17, 5.41, 27.88], [3.67, 5.38, 27.41], [-1.94, 14.74, 26.64], [1.68, 3.53, 26.59], [-4.03, 12.85, 25.93], [-0.17, 12.8, 25.57], [3.26, 7.27, 37.66], [-1.23, 16.55, 37.19], [1.45, 9.13, 36.58], [5.1, 9.13, 36.43], [7.89, 9.13, 35.74], [3.07, 7.28, 35.35], [5.29, 7.28, 34.42], [0.36, 9.13, 33.99], [3.11, 9.13, 33.34], [6.82, 9.13, 33.08], [1.15, 7.27, 32.42], [4.67, 7.28, 32.07], [-1.54, 16.56, 31.12], [1.98, 9.13, 30.77], [4.74, 9.12, 30.1], [0.03, 7.27, 29.84], [2.78, 7.26, 29.14], [6.31, 7.26, 28.77], [0.17, 9.1, 27.9], [3.63, 9.17, 27.49], [6.47, 9.16, 26.85], [1.72, 7.24, 26.41], [4.47, 7.33, 26.13], [-0.19, 16.64, 25.62]], "relaxed_positions_A": [[-4.21, 11.7, 7.15], [6.33, 8.93, 7.14], [-2.11, 13.5, 7.63], [-0.0, 15.5, 7.6], [-2.11, 13.58, 10.39], [0.0, 10.86, 10.46], [-0.0, 15.58, 10.48], [6.32, 8.23, 10.69], [4.22, 6.2, 13.38], [-2.11, 12.81, 13.6], [6.32, 8.17, 13.6], [0.0, 10.14, 13.81], [6.32, 8.12, 16.49], [0.0, 14.73, 16.71], [0.0, 10.09, 16.71], [-2.11, 12.06, 16.92], [-4.23, 10.02, 19.57], [6.32, 7.34, 19.9], [-2.13, 11.98, 19.81], [0.01, 13.95, 19.99], [-2.11, 11.8, 22.65], [-4.27, 9.2, 22.83], [-4.21, 13.77, 23.0], [-2.07, 15.63, 23.36], [0.0, 2.42, 7.15], [2.11, 8.93, 7.14], [2.11, 4.23, 7.63], [4.21, 6.23, 7.6], [2.11, 4.3, 10.39], [-4.21, 10.86, 10.46], [4.21, 6.3, 10.48], [2.11, 8.23, 10.69], [0.0, 6.2, 13.38], [2.11, 3.53, 13.6], [2.11, 8.17, 13.6], [-4.22, 10.14, 13.81], [2.11, 8.12, 16.49], [4.22, 5.45, 16.71], [-4.22, 10.09, 16.71], [2.11, 2.78, 16.92], [0.0, 0.75, 19.57], [2.16, 7.37, 19.89], [2.12, 2.72, 19.81], [4.22, 4.68, 20.09], [2.06, 2.65, 22.67], [0.0, 18.49, 22.79], [0.01, 4.63, 22.79], [2.17, 6.53, 23.46], [0.0, 11.7, 7.15], [-6.32, 8.93, 7.14], [2.11, 13.5, 7.63], [-4.22, 6.23, 7.6], [2.11, 13.58, 10.39], [4.22, 10.86, 10.46], [-4.22, 6.3, 10.48], [-6.32, 8.23, 10.69], [0.0, 15.48, 13.38], [2.11, 12.81, 13.6], [-6.32, 8.17, 13.6], [4.22, 10.14, 13.81], [-6.32, 8.12, 16.49], [-4.22, 5.45, 16.71], [4.22, 10.09, 16.71], [2.11, 12.06, 16.92], [0.01, 10.03, 19.52], [-6.32, 7.34, 19.89], [2.14, 11.98, 19.81], [-4.22, 4.7, 20.08], [2.15, 11.82, 22.65], [0.05, 9.16, 22.59], [0.02, 13.75, 22.8], [2.05, 15.6, 23.45], [4.22, 11.7, 7.15], [-2.1, 8.93, 7.14], [-2.11, 4.23, 7.63], [-0.0, 6.23, 7.6], [-2.11, 4.3, 10.39], [0.0, 1.59, 10.46], [-0.0, 6.3, 10.48], [-2.11, 8.23, 10.69], [-4.22, 6.2, 13.38], [-2.11, 3.53, 13.6], [-2.11, 8.17, 13.6], [0.0, 0.87, 13.81], [-2.11, 8.12, 16.49], [0.0, 5.45, 16.71], [0.0, 0.81, 16.71], [-2.11, 2.78, 16.92], [4.24, 10.01, 19.6], [-2.13, 7.36, 19.83], [-2.11, 2.72, 19.81], [0.01, 4.73, 19.97], [-2.05, 2.65, 22.67], [4.26, 9.24, 23.06], [4.24, 13.82, 22.99], [-2.11, 6.56, 23.22], [3.27, 10.99, 37.69], [-1.22, 1.71, 37.23], [1.46, 12.84, 36.62], [5.1, 12.84, 36.47], [-0.53, 3.56, 35.78], [3.08, 10.99, 35.39], [5.3, 10.99, 34.46], [0.36, 12.85, 34.03], [3.12, 12.84, 33.38], [-1.61, 3.57, 33.12], [1.16, 10.99, 32.46], [4.67, 10.99, 32.11], [-1.53, 1.71, 31.16], [1.99, 12.85, 30.81], [4.75, 12.85, 30.14], [0.04, 11.0, 29.86], [2.8, 10.99, 29.21], [6.28, 11.0, 28.84], [0.08, 12.89, 27.87], [3.64, 12.85, 27.49], [-1.95, 3.55, 26.86], [1.66, 10.99, 26.64], [4.38, 11.0, 26.04], [-0.2, 1.72, 25.63], [3.27, 14.7, 37.69], [-1.22, 5.42, 37.23], [1.46, 16.56, 36.62], [-3.33, 7.27, 36.47], [-0.53, 7.27, 35.78], [3.08, 14.7, 35.39], [-3.13, 5.42, 34.46], [0.36, 16.56, 34.03], [-5.31, 7.28, 33.38], [-1.61, 7.28, 33.12], [1.16, 14.7, 32.46], [-3.76, 5.42, 32.11], [-1.53, 5.42, 31.16], [-6.44, 7.28, 30.81], [-3.68, 7.27, 30.12], [0.03, 14.71, 29.88], [2.79, 14.71, 29.16], [-2.12, 5.43, 28.81], [0.06, 16.55, 27.9], [-4.76, 7.23, 27.39], [-1.93, 7.28, 26.75], [1.67, 14.75, 26.44], [-3.97, 5.31, 25.99], [-0.26, 5.4, 25.63], [-5.16, 9.13, 37.69], [-1.22, 9.13, 37.23], [1.46, 1.71, 36.62], [-3.33, 10.99, 36.47], [-0.53, 10.98, 35.78], [-5.35, 9.13, 35.39], [-3.13, 9.13, 34.46], [0.36, 1.71, 34.03], [-5.31, 10.99, 33.38], [-1.61, 10.99, 33.12], [-7.27, 9.13, 32.46], [-3.76, 9.13, 32.11], [-1.53, 9.14, 31.16], [-6.44, 10.99, 30.81], [-3.67, 11.0, 30.13], [0.03, 18.41, 29.89], [-5.64, 9.13, 29.22], [-2.14, 9.12, 28.8], [0.06, 1.71, 27.92], [-4.76, 11.03, 27.46], [-1.94, 10.98, 26.84], [-6.78, 9.15, 26.69], [-4.07, 9.16, 26.08], [-0.16, 9.14, 25.67], [-5.16, 12.84, 37.69], [-1.22, 12.84, 37.23], [1.46, 5.42, 36.62], [-3.33, 14.7, 36.47], [-0.53, 14.7, 35.78], [3.08, 3.57, 35.39], [-3.13, 12.85, 34.46], [0.36, 5.42, 34.03], [3.12, 5.42, 33.38], [-1.61, 14.7, 33.12], [1.16, 3.56, 32.46], [-3.76, 12.85, 32.11], [-1.53, 12.85, 31.16], [1.99, 5.42, 30.81], [4.75, 5.42, 30.13], [0.03, 3.57, 29.88], [2.79, 3.57, 29.2], [-2.12, 12.87, 28.8], [0.09, 5.42, 27.89], [3.67, 5.41, 27.42], [-1.92, 14.73, 26.73], [1.64, 3.54, 26.63], [-4.04, 12.85, 25.96], [-0.2, 12.79, 25.6], [3.27, 7.28, 37.69], [-1.22, 16.55, 37.23], [1.46, 9.13, 36.62], [5.1, 9.13, 36.47], [7.9, 9.13, 35.78], [3.08, 7.28, 35.39], [5.3, 7.28, 34.46], [0.36, 9.14, 34.03], [3.12, 9.13, 33.38], [6.82, 9.13, 33.12], [1.16, 7.28, 32.46], [4.67, 7.28, 32.11], [-1.53, 16.56, 31.16], [1.99, 9.14, 30.81], [4.75, 9.13, 30.15], [0.04, 7.27, 29.88], [2.8, 7.27, 29.16], [6.29, 7.26, 28.81], [0.09, 9.11, 27.93], [3.63, 9.16, 27.5], [6.48, 9.16, 26.89], [1.71, 7.25, 26.46], [4.48, 7.36, 26.11], [-0.22, 16.61, 25.62]], "largest_force_eV_per_A": 0.044}, "run_times": ["structure search with the learned potential PET-MAD and D3 (216 atoms): 238 s on 16 vCPUs (Intel Xeon).", "r²SCAN+rVV10 potentials and edges of a bulk crystal in our DFT code (4 atoms): 6 s on 16 vCPUs (AMD EPYC).", "HSE06 band edges of a bulk crystal in our DFT code (4 atoms): 34 s on 16 vCPUs (AMD EPYC).", "r²SCAN+rVV10 relaxation of a slab in our DFT code, 3 runs (96 to 216 atoms): 126 to 2,309 s each on 16 vCPUs (Intel Xeon).", "r²SCAN+rVV10 single point of a slab in our DFT code (216 atoms): 467 s on 60 vCPUs (Intel Xeon).", "r²SCAN+rVV10 single point of a slab in our DFT code, 2 runs (96 to 120 atoms): 180 to 358 s each on 16 vCPUs (Intel Xeon)."]}